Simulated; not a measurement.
{"formula": "Hf2VB6", "space_group": "P6/mmm", "property": "plasma frequency and Fermi velocity", "method": {"name": "r²SCAN", "program": "The DFT code and BoltzTraP2 26.3.1", "known_error": "In our tests on 28 metals, its plasma frequencies missed the measured ones by 13% in the median and were mostly too high, most of all in the magnets Fe and FeSn, at 1.7 and 2.6 times the measured."}, "notes": ["BoltzTraP2 interpolated the bands from 1952 irreducible k-points. The sums over the Fermi surface are at 300 K, without spin–orbit coupling, averaged over magnetic domains. The plasma frequency is Drude's, unscreened. All electrons are taken to have one mean free path λ, which isn't calculated. Correlations that make electrons heavier are left out.", "These are the figures of the magnetic order that is given, and can change much with that order.", "The remaining notes are on the crystal's structure and ground state.", "r²SCAN can give a metal moments that are too large, or that the real one lacks, and can choose the wrong order."], "values": {"plasma_frequency_eV": 3.58, "rms_fermi_velocity_1e5_m_per_s": 4.69, "resistivity_times_mean_free_path_1e-16_ohm_m2": 19.6, "lowest_plasma_frequency_eV": 3.38, "highest_plasma_frequency_eV": 3.96, "resistivity_times_mean_free_path_along_best_axis_1e-16_ohm_m2": 15.4, "resistivity_times_mean_free_path_along_worst_axis_1e-16_ohm_m2": 22.6}, "structure": {"cell": {"a": 5.331, "c": 3.407}, "sites": [["Hf", "2c", "1/3", "2/3", 0], ["V", "1a", 0, 0, 0], ["B", "6k", 0.3278, 0, 0.5]], "relaxed_in": "r²SCAN", "starting_structure": "a guess, made by putting other elements into a known structure and scaling its cell"}, "ground_state": {"method": "r²SCAN", "program": "dft", "energy_above_hull_meV_per_atom": 57, "magnetic_order": "antiferromagnetic"}, "notes_on_the_results": {"notes": ["The plasma frequency is 3.38 eV in the ab plane and 3.96 along c, with a root mean square of 3.58. On their own k-mesh, these sums have 0.21 states per eV and atom at the Fermi level.", "The resistivity times λ is 22.6 × 10⁻¹⁶ Ω m² in the ab plane and 15.4 along c, with a harmonic mean of 19.6."]}, "run_times": {"this_property": ["r²SCAN single point with band energies, 14 runs (36 atoms, 540 k-points, spin-polarised): from 90 s (bands at 54 k-points) to 3.5 min (bands at 320 k-points) on 16 vCPUs (AMD EPYC), summing to 38 min.", "BoltzTraP2, band interpolation and Boltzmann transport, 5 runs (36 atoms, 18 bands): from 6 s (54 irreducible k-points) to 31 s (1,952 irreducible k-points) on 4 vCPUs (AMD EPYC), summing to 60 s.", "Together these used 10 vCPU-hours."]}}